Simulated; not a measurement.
{"material": "R-3m PdCoO₂(01-12) on Pmn2₁ AgCu₂PS₄(110)", "family": "metals on semiconductors and insulators", "design": {"substrate": "AgCu2PS4", "film": "PdCoO2", "fit": 1}, "method": "One abrupt interface between two stoichiometric slabs in vacuum, at 0 K, with the film strained to the substrate. Indices are on the axes of each space group's standard setting. Each crystal was relaxed beforehand in r²SCAN+rVV10 in VASP. The learned potential PET-MAD ranked its faces and endings, and with D3 chose the arrangement, and but for magnetic metals and some other magnets set the film's thinning and inner displacements and each slab's far face, which DFT holds as they are. r²SCAN+rVV10 in our DFT code (PAW, 480 eV, dipole correction) relaxed up to 6 Å on each side of the interface, and the same atoms of each slab alone, for up to three pairs of endings. The values are those of the pair with the highest work of separation less the cost of its two cuts, which is the potential's less what the bare slabs gain in DFT. Band edges are those of the unstrained bulk crystals in HSE06, plus any spin–orbit shift from r²SCAN in VASP, lined up by the atoms' potentials in each slab's middle, and followed to the interface along any field there.", "check_against_measurements": {"summary": "The barriers were compared with published measurements on 249 pairs, whatever face was measured and with a pair's two barriers related by its measured gap, and were 0.45 eV off for electrons and 0.53 for holes (root mean square), with the largest misses on wide gaps. Their differences between two substrates under one metal beat predicting none, though for electrons only narrowly without the gaps of over 5 eV, but those between two metals on one substrate didn't: they were 0.44 eV off against 0.38, though 70% of those measured at 0.2 eV or more had the right sign. The works were compared with those of 62 pairs, mostly from liquid drops on ceramics or glass and then raised by 28% (the median by which the solid metals' calculated surface energies exceed their liquids' measured surface tensions), and were 0.76 J/m² too high on average, most of all on nitrides, SiC and diamond, and their differences were worse than predicting none (1.04 against 0.54 J/m²). The dipole is unchecked. Where two metals' barriers were calculated to differ by 0.65 eV or more, the measured difference was typically a third of that, so a ranking of metals is the calculation's, and may not hold in real contacts. The 25 electron barriers that were calculated at 0.6 eV or less, with 1.5 eV or more for holes, were 0.5 eV too low on average. About a fifth of the library was added after this comparison: most of its magnets, ordered alloys and semimetals, every crystal of over 24 atoms, and those with Pr, Nd or a noble gas. Eleven electron barriers with those metals, seven of them Cr's, were then 0.77 eV off, or 0.43 without Cr on BN, which was 2.2 eV too low. Three more were stopped unfinished.", "properties": {"electron barrier": {"bar": "missed, with an error in a change of substrate of 0.63 eV, against a bar of 0.40 and 1.31 for predicting no change", "least_change_taken_as_resolved": "0.65 eV"}, "hole barrier": {"bar": "missed, with an error in a change of substrate of 0.80 eV, against a bar of 0.40 and 1.71 for predicting no change", "least_change_taken_as_resolved": "0.8 eV"}}, "failed": {"a barrier's change between two metals on one substrate": "an error of 0.44 eV, against a bar of 0.40 and 0.38 for predicting no change", "work of separation": "an error in a change of 1.04 J/m², against a bar of 0.45 and 0.54 for predicting no change"}}, "warnings": ["Nothing tests how far the two crystals would react in time, or whether this interface could be grown. Other faces, endings or oxygen contents can give very different values."], "caution": "Some of these results are doubtful; see the notes after them.", "substrate": {"formula": "AgCu2PS4", "space_group": "Pmn2_1", "lattice_lengths_A": [7.581, 6.244, 6.148], "face": "(110)", "cells_in_the_ending": 1, "outer_planes_before_relaxing": "AgS, CuS at 0.4 Å, CuS at 1.2 Å, PS at 1.7 Å", "on_the_relaxed_bare_face": "each element's outermost atom lies at a depth of 0.0 Å for S, 0.5 Å for Ag, 1.0 Å for Cu and 1.6 Å for P", "hse06_gap_eV": 2.49, "r2scan_rvv10_gap_without_spin_orbit_coupling_eV": 1.58, "spin_orbit_coupling_included": true, "bare_ionisation_energy_eV": 5.73, "bare_electron_affinity_eV": 3.24}, "film": {"formula": "PdCoO2", "space_group": "R-3m", "lattice_lengths_A": [2.817, 2.817, 17.74], "face": "(01-12)", "cells_in_the_ending": 1, "outer_planes_before_relaxing": "O, PdCo at 0.5 Å, O at 1.1 Å, O at 2.4 Å", "on_the_relaxed_bare_face": "each element's outermost atom lies at a depth of 0.0 Å for O, 0.5 Å for Co and 0.6 Å for Pd", "note": "The lattice lengths are the unstrained crystal's, and the bare levels the strained film's.", "bare_work_function_eV": 5.01}, "fit": "7 cells of PdCoO₂(01-12) on 2 of AgCu₂PS₄(110), with [01-1-1] along [001], in 120.8 Å² and 268 atoms; the film is strained by +0.2% and −0.4% in the plane and +0.2% along its normal", "values": {"electron_barrier_eV": 1.49, "hole_barrier_eV": 1.0, "work_of_separation_J_per_m2": 0.61, "shortest_distance_across_A": 1.91, "interface_dipole_eV": 0.28}, "standard_errors": {}, "definitions": {"electron_barrier_eV": "The substrate's conduction edge less the Fermi level.", "hole_barrier_eV": "The Fermi level less the substrate's valence edge.", "work_of_separation_J_per_m2": "The energy to part the interface into two relaxed slabs, with the film still strained.", "shortest_distance_across_A": "The shortest distance between an atom of the substrate and one of the film.", "interface_dipole_eV": "How far joining raises the film's levels against the substrate's, from where a common vacuum level puts them."}, "search": ["the learned potential PET-MAD, with D3's dispersion, relaxed 32 placings, and has a work of separation of 0.65 J/m² for this one", "AgCu₂PS₄ ends, before relaxing and in one cell of its face, in AgS, CuS at 0.4 Å, CuS at 1.2 Å, PS at 1.7 Å", "PdCoO₂ ends, before relaxing and in one cell of its face, in O, PdCo at 0.5 Å, O at 1.1 Å, O at 2.4 Å"], "other_endings": [], "bonding": "shortest distance across 1.91 Å (O–Cu, the film's atom first); contacts within 1.17 times their covalent radii and 0.7 Å of both atoms' shortest: O–Cu 1.7 per nm² at 1.91–2.12 Å, Co–S 1.7 per nm² at 2.26–2.30 Å, O–Ag 0.8 per nm² at 2.34 Å, Pd–S 1.7 per nm² at 2.57–2.77 Å, Pd–Cu 0.8 per nm² at 2.74 Å, Pd–Ag 1.7 per nm² at 2.85–3.03 Å, Co–Cu 0.8 per nm² at 2.94 Å", "structure": {"cell_A": [[6.148, 0.0, 0.0], [0.0, 19.643, 0.0], [0.0, 0.0, 43.2]], "symbols": "Ag S Cu S Cu S P S S P S Cu S Cu S Ag Ag S Cu S Cu S P S S P S Cu S Cu S Ag Ag S Cu S Cu S P S S P S Cu S Cu S Ag Ag S Cu S Cu S P S S P S Cu S Cu S Ag Ag S Cu S Cu S P S S P S Cu S Cu S Ag Ag S Cu S Cu S P S S P S Cu S Cu S Ag Ag S Cu S Cu S P S S P S Cu S Cu S Ag Ag S Cu S Cu S P S S P S Cu S Cu S Ag O Co Pd O O Co Pd O O Co Pd O O Co Pd O O Co Pd O O Co Pd O O Co Pd O O Co Pd O O Co Pd O O Co Pd O O Co Pd O O Co Pd O O Co Pd O O Co Pd O O Co Pd O O Co Pd O O Co Pd O O Co Pd O O Co Pd O O Co Pd O O Co Pd O O Co Pd O O Co Pd O O Co Pd O O Co Pd O O Co Pd O O Co Pd O O Co Pd O O Co Pd O O Co Pd O O Co Pd O O Co Pd O O Co Pd O O Co Pd O O Co Pd O", "substrate_atoms": 128, "positions_from_the_learned_potential_A": [[0.35, 7.02, 7.1], [2.65, 6.42, 6.54], [3.12, 8.34, 7.56], [5.19, 9.1, 7.07], [0.28, 3.31, 8.5], [2.35, 3.35, 7.74], [3.1, 5.21, 8.14], [5.19, 5.13, 8.2], [1.94, 0.06, 8.58], [6.03, 9.67, 8.84], [5.21, 1.68, 9.3], [2.92, 1.93, 9.42], [2.34, 5.95, 9.96], [0.05, 6.17, 9.97], [5.6, 8.35, 10.39], [3.07, 8.39, 10.41], [0.03, 2.7, 11.43], [2.51, 2.64, 11.5], [3.1, 4.79, 11.79], [5.36, 5.07, 11.83], [0.03, 9.17, 12.43], [2.29, 9.27, 12.69], [3.05, 1.34, 13.03], [5.11, 1.21, 13.19], [2.03, 5.89, 13.47], [6.12, 5.76, 13.63], [5.36, 7.65, 13.96], [3.1, 7.75, 14.23], [2.29, 2.03, 14.82], [0.03, 2.31, 14.87], [5.58, 4.49, 15.17], [3.09, 4.42, 15.25], [0.01, 8.53, 16.23], [2.51, 8.46, 16.3], [3.1, 0.82, 16.61], [5.36, 1.1, 16.65], [0.03, 5.2, 17.25], [2.29, 5.3, 17.51], [3.05, 7.19, 17.85], [5.11, 7.06, 18.01], [2.03, 1.92, 18.29], [6.12, 1.79, 18.45], [5.36, 3.68, 18.78], [3.1, 3.78, 19.05], [2.29, 7.89, 19.64], [0.04, 8.15, 19.64], [5.58, 0.56, 20.06], [3.05, 0.5, 20.18], [6.03, 4.47, 21.16], [2.43, 4.47, 21.09], [3.15, 6.6, 21.42], [5.43, 7.02, 21.48], [6.05, 1.18, 22.27], [2.18, 1.26, 22.51], [2.82, 3.2, 22.72], [4.89, 3.03, 23.0], [2.16, 8.12, 22.83], [0.12, 7.95, 23.15], [5.45, 9.72, 23.64], [3.34, 8.95, 24.43], [1.87, 4.05, 24.33], [5.85, 4.74, 23.97], [6.04, 6.75, 24.8], [3.3, 6.18, 24.13], [0.35, 16.84, 7.1], [2.65, 16.24, 6.54], [3.12, 18.17, 7.56], [5.19, 18.92, 7.07], [0.28, 13.13, 8.5], [2.35, 13.17, 7.74], [3.1, 15.04, 8.14], [5.19, 14.95, 8.2], [1.94, 9.88, 8.58], [6.03, 19.49, 8.84], [5.21, 11.51, 9.3], [2.92, 11.75, 9.42], [2.34, 15.77, 9.96], [0.05, 15.99, 9.97], [5.6, 18.17, 10.39], [3.07, 18.21, 10.41], [0.03, 12.52, 11.43], [2.51, 12.46, 11.5], [3.1, 14.61, 11.79], [5.36, 14.89, 11.83], [0.03, 19.0, 12.43], [2.29, 19.09, 12.69], [3.05, 11.16, 13.03], [5.11, 11.03, 13.19], [2.03, 15.71, 13.47], [6.12, 15.58, 13.63], [5.36, 17.47, 13.96], [3.1, 17.57, 14.23], [2.29, 11.85, 14.82], [0.03, 12.13, 14.87], [5.58, 14.31, 15.17], [3.09, 14.24, 15.25], [0.01, 18.35, 16.23], [2.51, 18.29, 16.3], [3.1, 10.64, 16.61], [5.36, 10.92, 16.65], [0.03, 15.03, 17.25], [2.29, 15.12, 17.51], [3.05, 17.01, 17.85], [5.11, 16.88, 18.01], [2.03, 11.74, 18.29], [6.12, 11.61, 18.45], [5.36, 13.51, 18.78], [3.1, 13.6, 19.05], [2.29, 17.71, 19.64], [0.03, 18.05, 19.64], [5.6, 10.31, 19.95], [3.14, 10.23, 19.93], [6.12, 14.47, 21.05], [2.49, 14.41, 21.11], [3.08, 16.59, 21.54], [5.36, 16.93, 21.46], [0.04, 11.07, 21.97], [2.29, 11.09, 22.13], [2.95, 12.94, 22.54], [5.01, 12.84, 22.71], [2.05, 17.79, 23.22], [6.12, 17.53, 23.3], [5.38, 19.31, 23.94], [3.07, 19.58, 24.31], [2.09, 13.29, 24.42], [0.21, 14.17, 23.82], [5.44, 15.99, 24.5], [2.76, 15.75, 24.35], [2.77, 11.77, 36.66], [1.72, 10.37, 36.12], [4.66, 11.77, 36.09], [0.49, 11.77, 35.67], [2.09, 10.37, 34.31], [0.94, 11.77, 33.81], [4.02, 10.37, 33.78], [5.95, 10.37, 33.27], [1.43, 11.77, 31.98], [0.28, 10.37, 31.45], [3.36, 11.77, 31.45], [5.29, 11.77, 30.91], [0.78, 10.37, 29.62], [5.79, 11.77, 29.07], [2.7, 10.38, 29.09], [4.64, 10.37, 28.54], [0.13, 11.76, 27.21], [5.07, 10.36, 26.75], [2.11, 11.74, 26.73], [4.02, 11.75, 26.22], [2.77, 14.58, 36.66], [1.72, 13.18, 36.12], [4.66, 14.58, 36.09], [0.49, 14.58, 35.67], [2.09, 13.18, 34.31], [0.94, 14.58, 33.81], [4.02, 13.18, 33.78], [5.95, 13.18, 33.27], [1.43, 14.58, 31.98], [0.28, 13.18, 31.45], [3.36, 14.58, 31.45], [5.29, 14.58, 30.92], [0.78, 13.18, 29.62], [5.77, 14.59, 29.08], [2.71, 13.17, 29.11], [4.64, 13.17, 28.58], [0.1, 14.6, 27.24], [5.04, 13.17, 26.78], [2.07, 14.59, 26.84], [3.97, 14.58, 26.31], [2.77, 17.38, 36.66], [1.72, 15.98, 36.12], [4.66, 17.39, 36.09], [0.49, 17.39, 35.67], [2.09, 15.98, 34.31], [0.94, 17.39, 33.81], [4.02, 15.98, 33.78], [5.95, 15.98, 33.27], [1.43, 17.39, 31.98], [0.28, 15.98, 31.45], [3.36, 17.39, 31.45], [5.28, 17.39, 30.91], [0.76, 16.0, 29.62], [5.76, 17.4, 29.08], [2.7, 15.99, 29.11], [4.63, 15.99, 28.57], [0.07, 17.44, 27.24], [5.06, 16.03, 26.73], [2.03, 17.42, 26.81], [3.9, 17.42, 26.28], [2.77, 0.55, 36.66], [1.72, 18.79, 36.12], [4.66, 0.55, 36.09], [0.49, 0.55, 35.67], [2.09, 18.79, 34.31], [0.94, 0.55, 33.81], [4.02, 18.79, 33.78], [5.95, 18.79, 33.27], [1.43, 0.55, 31.98], [0.28, 18.79, 31.45], [3.36, 0.55, 31.45], [5.28, 0.55, 30.91], [0.76, 18.8, 29.62], [5.76, 0.55, 29.07], [2.69, 18.8, 29.11], [4.61, 18.8, 28.54], [0.05, 0.55, 27.22], [5.0, 18.81, 26.72], [1.99, 0.53, 26.76], [3.86, 0.55, 26.17], [2.77, 3.35, 36.66], [1.72, 1.95, 36.12], [4.66, 3.36, 36.09], [0.49, 3.35, 35.67], [2.09, 1.95, 34.31], [0.94, 3.36, 33.81], [4.02, 1.95, 33.78], [5.95, 1.95, 33.27], [1.43, 3.36, 31.98], [0.28, 1.95, 31.45], [3.36, 3.35, 31.45], [5.28, 3.35, 30.92], [0.76, 1.95, 29.62], [5.76, 3.34, 29.09], [2.67, 1.95, 29.08], [4.6, 1.95, 28.56], [0.07, 3.32, 27.23], [4.99, 1.94, 26.76], [2.06, 3.32, 26.73], [3.97, 3.33, 26.23], [2.77, 6.16, 36.66], [1.72, 4.76, 36.12], [4.66, 6.16, 36.09], [0.49, 6.16, 35.67], [2.09, 4.76, 34.31], [0.94, 6.16, 33.81], [4.02, 4.76, 33.78], [5.95, 4.76, 33.27], [1.43, 6.16, 31.98], [0.28, 4.76, 31.45], [3.36, 6.16, 31.45], [5.28, 6.16, 30.94], [0.75, 4.75, 29.63], [5.74, 6.16, 29.12], [2.67, 4.73, 29.13], [4.6, 4.74, 28.62], [0.05, 6.12, 27.34], [5.0, 4.72, 26.81], [2.0, 6.15, 26.91], [3.87, 6.11, 26.37], [2.77, 8.97, 36.66], [1.72, 7.56, 36.12], [4.66, 8.97, 36.09], [0.49, 8.97, 35.67], [2.09, 7.57, 34.31], [0.94, 8.97, 33.81], [4.02, 7.57, 33.78], [5.95, 7.57, 33.27], [1.43, 8.97, 31.98], [0.28, 7.57, 31.45], [3.36, 8.97, 31.45], [5.28, 8.97, 30.91], [0.75, 7.56, 29.63], [5.77, 8.96, 29.08], [2.68, 7.57, 29.14], [4.61, 7.58, 28.58], [0.09, 8.93, 27.23], [5.06, 7.5, 26.75], [2.03, 8.94, 26.8], [3.94, 8.96, 26.24]], "relaxed_positions_A": [[0.35, 7.02, 7.1], [2.65, 6.42, 6.54], [3.12, 8.34, 7.56], [5.19, 9.1, 7.07], [0.28, 3.31, 8.5], [2.35, 3.35, 7.74], [3.1, 5.21, 8.14], [5.19, 5.13, 8.2], [1.94, 0.06, 8.58], [6.03, 9.67, 8.84], [5.21, 1.68, 9.3], [2.92, 1.93, 9.42], [2.34, 5.95, 9.96], [0.05, 6.17, 9.97], [5.6, 8.35, 10.39], [3.07, 8.39, 10.41], [0.03, 2.7, 11.43], [2.51, 2.64, 11.5], [3.1, 4.79, 11.79], [5.36, 5.07, 11.83], [0.03, 9.17, 12.43], [2.29, 9.27, 12.69], [3.05, 1.34, 13.03], [5.11, 1.21, 13.19], [2.03, 5.89, 13.47], [6.12, 5.76, 13.63], [5.36, 7.65, 13.96], [3.1, 7.75, 14.23], [2.29, 2.03, 14.82], [0.03, 2.31, 14.87], [5.58, 4.49, 15.17], [3.09, 4.42, 15.25], [0.01, 8.53, 16.23], [2.51, 8.46, 16.3], [3.1, 0.82, 16.61], [5.36, 1.1, 16.65], [0.03, 5.2, 17.25], [2.29, 5.3, 17.51], [3.05, 7.19, 17.85], [5.11, 7.06, 18.01], [2.03, 1.92, 18.29], [6.12, 1.79, 18.45], [5.36, 3.68, 18.78], [3.1, 3.78, 19.05], [2.29, 7.89, 19.64], [0.05, 8.13, 19.66], [5.57, 0.55, 20.05], [3.05, 0.49, 20.17], [6.03, 4.45, 21.15], [2.44, 4.48, 21.08], [3.17, 6.62, 21.42], [5.44, 6.99, 21.49], [6.06, 1.18, 22.26], [2.2, 1.25, 22.48], [2.81, 3.2, 22.71], [4.9, 3.04, 23.0], [2.15, 8.13, 22.81], [0.1, 7.93, 23.17], [5.42, 9.71, 23.63], [3.32, 8.9, 24.45], [1.87, 4.02, 24.35], [5.82, 4.73, 24.02], [6.05, 6.76, 24.83], [3.28, 6.14, 24.13], [0.35, 16.84, 7.1], [2.65, 16.24, 6.54], [3.12, 18.17, 7.56], [5.19, 18.92, 7.07], [0.28, 13.13, 8.5], [2.35, 13.17, 7.74], [3.1, 15.04, 8.14], [5.19, 14.95, 8.2], [1.94, 9.88, 8.58], [6.03, 19.49, 8.84], [5.21, 11.51, 9.3], [2.92, 11.75, 9.42], [2.34, 15.77, 9.96], [0.05, 15.99, 9.97], [5.6, 18.17, 10.39], [3.07, 18.21, 10.41], [0.03, 12.52, 11.43], [2.51, 12.46, 11.5], [3.1, 14.61, 11.79], [5.36, 14.89, 11.83], [0.03, 19.0, 12.43], [2.29, 19.09, 12.69], [3.05, 11.16, 13.03], [5.11, 11.03, 13.19], [2.03, 15.71, 13.47], [6.12, 15.58, 13.63], [5.36, 17.47, 13.96], [3.1, 17.57, 14.23], [2.29, 11.85, 14.82], [0.03, 12.13, 14.87], [5.58, 14.31, 15.17], [3.09, 14.24, 15.25], [0.01, 18.35, 16.23], [2.51, 18.29, 16.3], [3.1, 10.64, 16.61], [5.36, 10.92, 16.65], [0.03, 15.03, 17.25], [2.29, 15.12, 17.51], [3.05, 17.01, 17.85], [5.11, 16.88, 18.01], [2.03, 11.74, 18.29], [6.12, 11.61, 18.45], [5.36, 13.51, 18.78], [3.1, 13.6, 19.05], [2.29, 17.71, 19.64], [0.04, 18.04, 19.65], [5.58, 10.29, 19.94], [3.13, 10.23, 19.95], [6.12, 14.44, 21.05], [2.48, 14.43, 21.08], [3.09, 16.6, 21.55], [5.36, 16.89, 21.46], [0.01, 11.06, 21.96], [2.25, 11.12, 22.12], [2.92, 12.97, 22.52], [4.99, 12.84, 22.68], [2.03, 17.81, 23.19], [6.11, 17.51, 23.3], [5.36, 19.3, 23.92], [3.08, 19.59, 24.34], [2.12, 13.38, 24.4], [0.15, 14.11, 23.85], [5.42, 15.97, 24.53], [2.77, 15.82, 24.4], [2.76, 11.77, 36.68], [1.71, 10.37, 36.14], [4.65, 11.77, 36.12], [0.48, 11.77, 35.7], [2.08, 10.37, 34.34], [0.93, 11.77, 33.84], [4.01, 10.37, 33.81], [5.94, 10.37, 33.3], [1.42, 11.77, 32.0], [0.27, 10.37, 31.47], [3.35, 11.77, 31.47], [5.28, 11.77, 30.94], [0.77, 10.37, 29.65], [5.79, 11.77, 29.11], [2.7, 10.38, 29.12], [4.63, 10.37, 28.58], [0.13, 11.76, 27.27], [5.08, 10.37, 26.78], [2.11, 11.74, 26.8], [4.02, 11.76, 26.26], [2.76, 14.58, 36.68], [1.71, 13.17, 36.14], [4.65, 14.58, 36.12], [0.48, 14.58, 35.7], [2.08, 13.18, 34.34], [0.93, 14.58, 33.84], [4.01, 13.18, 33.81], [5.94, 13.18, 33.3], [1.42, 14.58, 32.0], [0.27, 13.18, 31.47], [3.35, 14.58, 31.47], [5.27, 14.58, 30.94], [0.78, 13.18, 29.65], [5.77, 14.59, 29.11], [2.71, 13.17, 29.14], [4.64, 13.17, 28.61], [0.11, 14.6, 27.29], [5.06, 13.17, 26.81], [2.09, 14.6, 26.89], [3.99, 14.57, 26.34], [2.76, 17.38, 36.68], [1.71, 15.98, 36.14], [4.65, 17.38, 36.12], [0.48, 17.38, 35.7], [2.08, 15.98, 34.34], [0.93, 17.38, 33.84], [4.01, 15.98, 33.81], [5.94, 15.98, 33.3], [1.42, 17.39, 32.0], [0.27, 15.98, 31.47], [3.35, 17.38, 31.47], [5.27, 17.39, 30.94], [0.76, 16.0, 29.65], [5.76, 17.4, 29.11], [2.7, 15.99, 29.15], [4.62, 15.99, 28.6], [0.07, 17.44, 27.28], [5.08, 16.03, 26.76], [2.04, 17.43, 26.85], [3.91, 17.43, 26.29], [2.76, 0.55, 36.68], [1.71, 18.79, 36.14], [4.65, 0.55, 36.12], [0.48, 0.55, 35.7], [2.08, 18.79, 34.34], [0.93, 0.55, 33.84], [4.01, 18.79, 33.81], [5.94, 18.79, 33.3], [1.42, 0.55, 32.0], [0.27, 18.79, 31.47], [3.35, 0.55, 31.47], [5.27, 0.55, 30.94], [0.76, 18.8, 29.65], [5.75, 0.55, 29.1], [2.68, 18.8, 29.13], [4.6, 18.8, 28.58], [0.05, 0.56, 27.26], [5.02, 18.81, 26.76], [2.0, 0.55, 26.79], [3.88, 0.57, 26.2], [2.76, 3.35, 36.68], [1.71, 1.95, 36.14], [4.65, 3.35, 36.12], [0.48, 3.35, 35.7], [2.08, 1.95, 34.34], [0.93, 3.35, 33.84], [4.01, 1.95, 33.81], [5.94, 1.95, 33.3], [1.42, 3.35, 32.0], [0.27, 1.95, 31.47], [3.35, 3.35, 31.47], [5.27, 3.35, 30.95], [0.75, 1.94, 29.65], [5.76, 3.34, 29.13], [2.68, 1.95, 29.12], [4.6, 1.94, 28.6], [0.08, 3.33, 27.29], [5.0, 1.95, 26.8], [2.06, 3.32, 26.81], [3.97, 3.34, 26.29], [2.76, 6.16, 36.68], [1.71, 4.76, 36.14], [4.65, 6.16, 36.12], [0.48, 6.16, 35.7], [2.08, 4.76, 34.34], [0.93, 6.16, 33.84], [4.01, 4.76, 33.81], [5.94, 4.76, 33.3], [1.42, 6.16, 32.0], [0.27, 4.76, 31.47], [3.35, 6.16, 31.47], [5.27, 6.16, 30.97], [0.75, 4.75, 29.66], [5.74, 6.16, 29.15], [2.68, 4.73, 29.16], [4.6, 4.73, 28.65], [0.06, 6.12, 27.37], [5.01, 4.72, 26.85], [2.01, 6.16, 26.95], [3.89, 6.11, 26.39], [2.76, 8.96, 36.68], [1.71, 7.56, 36.14], [4.65, 8.97, 36.12], [0.48, 8.96, 35.7], [2.08, 7.56, 34.34], [0.93, 8.97, 33.84], [4.01, 7.56, 33.81], [5.94, 7.56, 33.3], [1.42, 8.97, 32.0], [0.27, 7.56, 31.47], [3.35, 8.96, 31.47], [5.27, 8.97, 30.94], [0.75, 7.56, 29.66], [5.77, 8.96, 29.11], [2.68, 7.57, 29.17], [4.6, 7.58, 28.61], [0.09, 8.93, 27.27], [5.07, 7.51, 26.77], [2.05, 8.95, 26.85], [3.95, 8.96, 26.26]], "largest_force_eV_per_A": 0.019}, "notes_on_the_results": {"known_limit": "Against measurements of liquid metals on crystals with a gap, this method's works of separation did worse than predicting no change. They are those of ideal, clean faces, and can be many times the measured ones, above all on diamond, SiC and nitrides. "}, "run_times": ["structure search with the learned potential PET-MAD and D3 (268 atoms): 563 s on 16 vCPUs (AMD EPYC).", "r²SCAN+rVV10 potentials and edges of a bulk crystal in our DFT code (16 atoms): 9 s on 16 vCPUs (AMD EPYC).", "HSE06 band edges of a bulk crystal in our DFT code (16 atoms): 15 s on 16 vCPUs (AMD EPYC).", "r²SCAN+rVV10 relaxation of a slab in our DFT code, 3 runs (128 to 268 atoms): 367 to 3,585 s each on 16 vCPUs (Intel Xeon).", "r²SCAN+rVV10 single point of a slab in our DFT code (268 atoms): 731 s on 60 vCPUs (Intel Xeon).", "r²SCAN+rVV10 single point of a slab in our DFT code, 2 runs (128 to 140 atoms): 233 to 327 s each on 16 vCPUs (AMD EPYC, Intel Xeon)."]}